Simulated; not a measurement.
{"title": "Ordered monolayers of R–SiMe₂(NMe₂) (R = butyl) on hydroxylated monoclinic ZrO₂(-111), with 4.5 bridging OH per nm²", "method": "Plane-wave PAW DFT in VASP 6.6.1, at 0 K with no vibrations. rev-vdW-DF2 relaxed the structures, and r²SCAN+rVV10, optB88-vdW and BEEF-vdW are single points on those. The three vdW-DFs use VASP's recommended PAW datasets at 500 eV, and r²SCAN+rVV10 harder ones at 600 eV. The single points have real-space projectors, a dipole correction and on a metal a finer mesh of k-points than the relaxations. Smearing is Gaussian, of 0.15 eV on a metal and otherwise 0.03, and energies are extrapolated to none. At each density, rigid molecules with extended chains were packed from random starts, the learned potential PET-MAD-S with D3 relaxed and varied the best of those, and DFT relaxed the lowest few. The free molecule is the lowest of up to four conformers, with its chain extended.", "known_errors": "This kind of calculation missed our marks against measured monolayers, each of which was compared at its measured density, or else at the one with the lowest energy per molecule. For 33 layers the change of work function was off by 0.5 to 0.6 eV (69 to 87%, by the functional), mostly too negative, which is about as poor as guessing one value. Only 8 of those were measured from a clean face, and there rev-vdW-DF2 was off by 0.4 eV (56%). The tilts of 22 were off by 23° (109%), mostly too large. The thicknesses of 13 were off by 18%, and the densities of 18 by 19%, both mostly too small. The energies are unchecked. A second, harder search of 55 random layers found a packing over 0.1 eV lower for 3 of them, by up to 0.3 eV (16%). It moved their changes of work function, which depend strongly on the packing, by about 0.14 eV (12%) on average, and by up to 1.6 eV. Finer k-points moved 16 layers' energies by at most 0.02 eV (0.3% on average). The layer is a perfect crystal with at most three molecules in its cell, on a flat face. So small a cell can space the heads unevenly, which overstates a layer's crowding. A real layer has disordered chains, domains and pinholes, and may rebuild the face, as thiolates do on Cu, Ag and Au by binding adatoms. The search started from the stated form of the head, with acidic protons free to move, so another form may be lower. No barrier to forming the layer, or to its falling apart, was calculated. The energies leave out the entropy that a gas loses on binding, and any solvent, so they don't by themselves say which density forms. ", "face": {"name": "hydroxylated monoclinic ZrO₂(-111), with 4.5 bridging OH per nm²", "made": "The slab was cut from the bulk crystal, with 3 trilayers, of which the lowest is held. Water was split on it, at places that were sought with the learned potential PET-MAD and ranked in r²SCAN+rVV10. Its back has the same ending, which is held too. It keeps the lattice constants of r²SCAN+rVV10, and was relaxed again in each layer's own cell.", "caveat": "Every OH bridges two Zr, whereas half of those on the like face of HfO₂ are terminal, so the two differ in their sites as well as their cation."}, "molecule": {"formula": "C₈H₂₁NSi", "smiles": "CN(C)[Si](C)(C)CCCC", "R": "butyl"}, "equation": "O–H* + R–SiMe₂(NMe₂) → O–SiMe₂R* + HNMe₂", "notation": "* marks what is on the face, and a negative energy is downhill from the clean face and the gas. A tilt is from the face's normal, and the thickness runs from the clean face's highest atom to each molecule's highest, both other than H, and is averaged over the cell's molecules. The change of work function is that of the vacuum level over the face, against that under the slab. It leaves out band bending.", "layers": [{"molecules_per_nm²": 2.25, "area_per_molecule_Å²": 44.3, "molecules_in_the_cell": 1, "k_points": "3×3", "energy_of_the_equation_per_molecule_eV": {"rev-vdW-DF2": -1.12, "r²SCAN+rVV10": -1.22, "optB88-vdW": -1.38, "BEEF-vdW": -1.03}, "energy_per_area_in_rev-vdW-DF2_eV_per_nm²": -2.5, "change_of_work_function_eV": {"rev-vdW-DF2": 0.12, "r²SCAN+rVV10": 0.17, "optB88-vdW": 0.13, "BEEF-vdW": 0.15}, "tilt_of_each_tail_degrees": [76], "thickness_Å": 4.0, "gauche_bonds_within_the_cell's_tails": 0, "each_molecule's_bonds_to_the_face_Å": ["Si–O 1.66"], "packings_relaxed_with_the_potential": 71, "DFT's_other_packings_above_it_eV_per_molecule": [0.01, 0.02], "notes_on_the_results": {"doubts": ["One of the face's O has moved by 2.1 Å under the layer, and the values include that change of the face."]}}], "structure_of_one_layer": {"molecules_per_nm²": 2.25, "cell_Å": [[6.32, 3.705, 0.0], [-5.65, 3.705, 0.0], [0.0, 0.0, 42.0]], "atoms_Å": ["O -0.31 2.76 1.40 held", "H 0.14 2.00 1.00 held", "O -4.02 3.33 1.66 held", "H 1.79 6.41 1.13 held", "O 5.01 4.13 2.31 held", "O 2.50 4.40 2.56 held", "O -1.50 4.38 2.63 held", "Zr -2.29 2.35 2.65 held", "Zr 3.74 2.63 3.04 held", "Zr 0.57 3.81 3.10 held", "O 1.75 2.01 3.18 held", "Zr 0.50 0.40 3.40 held", "O 0.24 5.85 3.74 held", "O -0.66 2.23 4.03 held", "O -3.40 3.07 4.24 held", "O 3.78 2.99 5.00", "O 1.02 3.88 5.32", "O 0.25 0.31 5.55", "Zr -0.10 5.73 5.87", "O -1.40 4.17 6.13", "Zr -0.26 2.31 6.15", "Zr -3.36 3.53 6.29", "O -2.23 1.73 6.39", "Zr 2.78 3.86 6.61", "O 1.80 1.84 6.93", "O 1.64 5.68 7.10", "O 4.59 3.03 7.47", "O -0.24 2.66 8.19", "O -3.09 3.59 8.52", "O 2.46 3.72 8.73", "Zr 1.50 1.72 9.12", "O 0.26 0.14 9.65", "Zr 2.03 5.69 9.45", "Zr 4.54 3.27 9.45", "Zr -1.26 3.54 9.69", "O -2.18 1.62 9.97", "O 0.02 5.15 9.41", "O -2.36 5.41 10.20", "O 0.45 2.77 10.77", "H 0.98 3.53 11.14", "O -4.46 1.42 11.41", "Si -3.51 1.53 12.77", "C -2.62 3.20 12.81", "C -2.24 0.13 12.80", "C -4.66 1.50 14.27", "C -5.57 0.27 14.42", "C -4.87 -0.97 14.99", "C -5.82 -2.16 15.10", "H -1.63 3.14 12.32", "H -3.22 4.00 12.34", "H -2.41 3.52 13.85", "H -1.35 0.40 12.20", "H -2.67 -0.81 12.41", "H -1.89 -0.08 13.82", "H -4.06 1.65 15.19", "H -5.28 2.41 14.16", "H -6.02 0.01 13.44", "H -6.42 0.52 15.08", "H -4.01 -1.24 14.35", "H -4.45 -0.72 15.98", "H -6.18 -2.46 14.10", "H -6.70 -1.91 15.71", "H -5.33 -3.03 15.55"]}, "run_times": ["rev-vdW-DF2 relaxation of a molecule in VASP, with the learned potential PET-MAD-S choosing the steps, 4 runs (31 atoms): 263 to 441 s each on 32 vCPUs (AMD EPYC, Intel Xeon).", "single points of a molecule in VASP, in rev-vdW-DF2, optB88-vdW, BEEF-vdW (31 atoms): 317 s on 32 vCPUs (AMD EPYC).", "single points of a molecule in VASP, in r²SCAN+rVV10 (31 atoms): 409 s on 32 vCPUs (AMD EPYC).", "rev-vdW-DF2 relaxation of a molecule in VASP, with the learned potential PET-MAD-S choosing the steps (10 atoms): 458 s on 8 vCPUs (AMD EPYC).", "single points of a molecule in VASP, in rev-vdW-DF2, optB88-vdW, BEEF-vdW (10 atoms): 708 s on 8 vCPUs (AMD EPYC).", "single points of a molecule in VASP, in r²SCAN+rVV10 (10 atoms): 599 s on 8 vCPUs (AMD EPYC).", "search over packings with the learned potential PET-MAD-S and D3 (63 atoms): 273 s on 16 vCPUs (Intel Xeon).", "rev-vdW-DF2 relaxation in VASP, with the learned potential PET-MAD-S choosing the steps, 3 runs (63 atoms): 474 to 1,105 s each on 32 vCPUs (AMD EPYC, Intel Xeon).", "rev-vdW-DF2 relaxation in VASP, with the learned potential PET-MAD-S choosing the steps, 2 runs (42 atoms): 481 to 850 s each on 16 vCPUs (AMD EPYC).", "single points in VASP, in rev-vdW-DF2, optB88-vdW, BEEF-vdW (63 atoms): 391 s on 32 vCPUs (Intel Xeon).", "single points in VASP, in r²SCAN+rVV10, 2 runs (42 to 63 atoms): 545 to 813 s each on 32 vCPUs (Intel Xeon).", "single points in VASP, in rev-vdW-DF2, with spin (63 atoms): 442 s on 32 vCPUs (AMD EPYC).", "single points in VASP, in rev-vdW-DF2, optB88-vdW, BEEF-vdW (42 atoms): 1,077 s on 16 vCPUs (Intel Xeon)."]}